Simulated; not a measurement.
{"series": "The (0001) films of WC (WC type) with both faces ending in W, with H on the upper face", "what_changes": "the thickness", "about": "These values are gathered from the members' own records, and the series may have further members that aren't given here. A pair of members is compared in the methods that have both. The methods disagree on it if two put it in opposite orders, each by more than any stated margin, and it's otherwise too close to tell if one is within that margin. Signs are counted likewise. A percentage is null where the mean size is within the margin. Agreement between methods doesn't show that they're right.", "quantities": [{"quantity": "the ballistic conductance per area along [11-20], in 1/(fΩ m²)", "methods_and_checks": ["Plane-wave DFT in VASP, for perfect, free-standing cuts through the crystal, relaxed in r²SCAN, and scaled to each other method's lattice. The cover has one atom in every 2 repeats of the bare film, or 6.8 per nm². It's perfectly ordered, so it changes the bands but scatters nothing. Its atoms lie 2.9 Å apart, in rows that are 5.1 Å apart and run at 60° to [11-20] and 30° to [1-100]. PBEsol+SOC has spin–orbit coupling. Sizes are nominal. The ballistic conductance counts the open channels at 300 K, and isn't a resistivity. It hasn't been checked against measurements."], "members": [{"member": "0.71 nm, of W6C4H", "r²SCAN": 0.618, "PBEsol": 0.694, "RPBE": 0.649, "PBEsol+SOC": 0.658}, {"member": "1.28 nm, of W10C8H", "r²SCAN": 0.367, "PBEsol": 0.425, "RPBE": 0.386, "PBEsol+SOC": 0.431}], "agreement": {"margin": 0.008, "all methods": {"on_each_member's_sign": {"agree": 2, "disagree": 0}, "on_each_pair's_order": {"agree": 1, "disagree": 0}}, "PBEsol against r²SCAN": {"on_each_member's_sign": {"agree": 2, "disagree": 0}, "on_each_pair's_order": {"agree": 1, "disagree": 0}, "mean_difference": 0.067, "mean_absolute_difference_as_percent_of_the_mean_size": 13.6, "mean_absolute_difference_in_changes_between_members_as_percent_of_their_mean_size": 7.2}, "RPBE against r²SCAN": {"on_each_member's_sign": {"agree": 2, "disagree": 0}, "on_each_pair's_order": {"agree": 1, "disagree": 0}, "mean_difference": 0.025, "mean_absolute_difference_as_percent_of_the_mean_size": 5.1, "mean_absolute_difference_in_changes_between_members_as_percent_of_their_mean_size": 4.8}, "PBEsol+SOC against r²SCAN": {"on_each_member's_sign": {"agree": 2, "disagree": 0}, "on_each_pair's_order": {"agree": 1, "disagree": 0}, "mean_difference": 0.052, "mean_absolute_difference_as_percent_of_the_mean_size": 10.6, "mean_absolute_difference_in_changes_between_members_as_percent_of_their_mean_size": 9.6}}}, {"quantity": "the ballistic conductance per area along [1-100], in 1/(fΩ m²)", "methods_and_checks": ["Plane-wave DFT in VASP, for perfect, free-standing cuts through the crystal, relaxed in r²SCAN, and scaled to each other method's lattice. The cover has one atom in every 2 repeats of the bare film, or 6.8 per nm². It's perfectly ordered, so it changes the bands but scatters nothing. Its atoms lie 2.9 Å apart, in rows that are 5.1 Å apart and run at 60° to [11-20] and 30° to [1-100]. PBEsol+SOC has spin–orbit coupling. Sizes are nominal. The ballistic conductance counts the open channels at 300 K, and isn't a resistivity. It hasn't been checked against measurements."], "members": [{"member": "0.71 nm, of W6C4H", "r²SCAN": 0.645, "PBEsol": 0.713, "RPBE": 0.67, "PBEsol+SOC": 0.653}, {"member": "1.28 nm, of W10C8H", "r²SCAN": 0.39, "PBEsol": 0.445, "RPBE": 0.407, "PBEsol+SOC": 0.442}], "agreement": {"margin": 0.008, "all methods": {"on_each_member's_sign": {"agree": 2, "disagree": 0}, "on_each_pair's_order": {"agree": 1, "disagree": 0}}, "PBEsol against r²SCAN": {"on_each_member's_sign": {"agree": 2, "disagree": 0}, "on_each_pair's_order": {"agree": 1, "disagree": 0}, "mean_difference": 0.0615, "mean_absolute_difference_as_percent_of_the_mean_size": 11.9, "mean_absolute_difference_in_changes_between_members_as_percent_of_their_mean_size": 5.1}, "RPBE against r²SCAN": {"on_each_member's_sign": {"agree": 2, "disagree": 0}, "on_each_pair's_order": {"agree": 1, "disagree": 0}, "mean_difference": 0.021, "mean_absolute_difference_as_percent_of_the_mean_size": 4.1, "mean_absolute_difference_in_changes_between_members_as_percent_of_their_mean_size": 3.1}, "PBEsol+SOC against r²SCAN": {"on_each_member's_sign": {"agree": 2, "disagree": 0}, "on_each_pair's_order": {"agree": 1, "disagree": 0}, "mean_difference": 0.03, "mean_absolute_difference_as_percent_of_the_mean_size": 5.8, "mean_absolute_difference_in_changes_between_members_as_percent_of_their_mean_size": 17.3}}}, {"quantity": "the adsorption energy over half a molecule, in eV", "methods_and_checks": ["Plane-wave DFT in VASP, for perfect, free-standing cuts through the crystal, relaxed in r²SCAN, and scaled to each other method's lattice. The cover has one atom in every 2 repeats of the bare film, or 6.8 per nm². It's perfectly ordered, so it changes the bands but scatters nothing. Its atoms lie 2.9 Å apart, in rows that are 5.1 Å apart and run at 60° to [11-20] and 30° to [1-100]. PBEsol+SOC has spin–orbit coupling. Sizes are nominal. The ballistic conductance counts the open channels at 300 K, and isn't a resistivity. It hasn't been checked against measurements."], "members": [{"member": "0.71 nm, of W6C4H", "r²SCAN": -0.78, "PBEsol": -0.92, "RPBE": -0.61}, {"member": "1.28 nm, of W10C8H", "r²SCAN": -0.81, "PBEsol": -0.93, "RPBE": -0.63}], "agreement": {"margin": 0.03, "all methods": {"on_each_member's_sign": {"agree": 2, "disagree": 0}, "on_each_pair's_order": {"agree": 0, "disagree": 0, "too_close_to_tell": 1}}, "PBEsol against r²SCAN": {"on_each_member's_sign": {"agree": 2, "disagree": 0}, "on_each_pair's_order": {"agree": 0, "disagree": 0, "too_close_to_tell": 1}, "mean_difference": -0.13, "mean_absolute_difference_as_percent_of_the_mean_size": 16.4, "mean_absolute_difference_in_changes_between_members_as_percent_of_their_mean_size": 66.7}, "RPBE against r²SCAN": {"on_each_member's_sign": {"agree": 2, "disagree": 0}, "on_each_pair's_order": {"agree": 0, "disagree": 0, "too_close_to_tell": 1}, "mean_difference": 0.175, "mean_absolute_difference_as_percent_of_the_mean_size": 22.0, "mean_absolute_difference_in_changes_between_members_as_percent_of_their_mean_size": 33.3}}}]}